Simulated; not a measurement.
{"formula": "CsCdCmSe3", "space_group": "Cmcm", "property": "effective masses", "method": {"name": "r²SCAN+rVV10 without spin–orbit coupling or phonons, as the bare bands' conductivity masses, averaged over each edge's carriers at 300 K", "program": "The DFT code and BoltzTraP2 26.3.1", "known_error": "We have no test on magnets or on f bands, whose masses depend strongly on the functional."}, "notes": ["A carrier's mass is the harmonic mean over directions.", "The distance to the next band is the least at one k-point, among the states within 0.1 eV of the edge.", "The moments are held in their order, which a real crystal may have lost at 300 K. Another order, even of nearly the same energy, can halve or double a heavy mass.", "In reality an actinide's 5f bands are much changed by spin–orbit coupling and by correlation, which are left out, so the figures for any edge that is made of them are only a rough guide.", "The remaining notes are on the crystal's structure and ground state.", "Nearly all the compounds of Cm from which the hull is built are copies of like elements' compounds, so a missing competing phase is likelier than usual.", "The gap in r²SCAN+rVV10 is typically 20 to 30% too narrow, by our tests.", "With spin–orbit coupling a gap in r²SCAN+rVV10 is usually too narrow, so it needn't be nearer the real one than the gap without.", "r²SCAN+rVV10 can choose the wrong magnetic order, or give one to a crystal that really has none."], "caution": "The crystal's structure or ground state is in some doubt; see the notes after the results.", "structure": {"cell": {"a": 4.312, "b": 15.789, "c": 11.235}, "sites": [["Cs", "4c", 0, 0.2577, 0.25], ["Cd", "4c", 0, 0.5425, 0.25], ["Cm", "4a", 0, 0, 0], ["Se", "4c", 0, 0.9404, 0.25], ["Se", "8f", 0, 0.3772, 0.5481]], "relaxed_in": "r²SCAN+rVV10", "starting_structure": "a guess, made by putting other elements into another crystal's structure, with its cell estimated from like compounds, by learned potentials and a fit to DFT's volumes"}, "values": {"electron_mass_mₑ": 2.1, "electron_masses_by_direction_mₑ": {"along a": 1.6, "along c": 1.9, "along b": 3.5}, "electron_density_of_states_mass_mₑ": 1.4, "effective_density_of_conduction_states_at_300_K_per_cm3": 4.2e+19, "distance_to_the_next_conduction_band_of_its_spin_eV": 0.0, "hole_mass_mₑ": 1.3, "hole_masses_by_direction_mₑ": {"along a": 0.57, "along b": 2.9, "along c": 3.3}, "hole_density_of_states_mass_mₑ": 1.8, "effective_density_of_valence_states_at_300_K_per_cm3": 6.2e+19, "distance_to_the_next_valence_band_of_its_spin_eV": 0.0}, "ground_state": {"method": "r²SCAN+rVV10", "program": "dft", "energy_above_hull_meV_per_atom": 0, "magnetic_order": "antiferromagnetic"}, "notes_on_the_results": {"notes": ["The magnetic cell is twice as large as the crystal's primitive cell. That folds the bands, so the next band can be the same one, brought from another wavevector.", "The remaining notes are on the crystal's structure and ground state.", "The ground state's band edges weren't searched for again with spin–orbit coupling, so its gap with that may be too wide."]}, "run_times": {"this_property": ["r²SCAN+rVV10 single point with band energies, 6 runs (24 atoms, 72 k-points, spin-polarised): from 2.5 min (bands at 26 k-points) to 13 min (bands at 320 k-points) on 16 vCPUs (Intel Xeon), summing to 45 min.", "BoltzTraP2, band interpolation and Boltzmann transport (24 atoms, 40 bands, 646 irreducible k-points): 20 s on 4 vCPUs (AMD EPYC).", "Together these used 12 vCPU-hours."]}}